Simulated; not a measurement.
{"property": "segregation of a dopant, solute or vacancy to a planar fault", "host": "InN", "host_structure": "wurtzite", "fault": "inversion domain boundary of the type IDB* on (1 0 -1 0)", "guest": "Tl on a site of In, neutral", "series": ["Guests on sites of In at the inversion domain boundary of the type IDB* on (1 0 -1 0) in wurtzite InN"], "definition": "A segregation energy is that of the cell with the guest at a site, less that with it at the reference, 8.2 Å from the fault's middle. A negative one means that the fault binds the guest. The two elements change places across the boundary, and one side is shifted by c/2, so that as built no like atoms bond. The record is for this charge alone, which needn't be the stable one.", "method": "r²SCAN, with plane waves and PAW, in a fixed periodic cell of 288 sites, in which the faults lie 18 Å apart and the guest 10.6 Å from its images. The learned potential PET-MAD, which knows no charge, relaxed 24 starts, with the guest or its neighbours pushed off each site. r²SCAN relaxed every atom, from each ideal site, shaken and without symmetry. The plane waves faded out smoothly about a cutoff of 510 eV, with Gaussian smearing of 0.01 eV, and energies are taken to zero width. The k-mesh was 2×2×1, shifted off Γ. The DFT code's search for lower electronic states ran on each final structure, and included magnetic ones. HSE06 and PBEsol repeated the main sites as single points on r²SCAN's structures, at 480 and 480 eV. The structures were scaled by 0.998 for PBEsol, which brings the pure host to that functional's own volume. There is no spin–orbit coupling, and no vibration or temperature. Neighbours are listed out to 2.64 Å, or to 1.22 times the nearest one's distance if that is more.", "known_errors": "No segregation energy has been checked against a measurement. Wider or longer cells moved ten guests' energies by 0.003 eV (3%) on average, and at most by 0.019. A search with about three times the starts, and harder shakes, changed one of 32 cases drawn at random by over 0.01 eV: an interstitial H, by 0.08. None of those guests had a lone pair.", "segregation_energy_on_the_site_nearest_the_fault's_middle_eV": {"r2SCAN": -0.028, "HSE06": -0.018, "PBEsol": -0.028}, "agreement": "The methods agree on the sign. They span 0.01, or 41% of their mean size.", "sites": [{"height_ang": -1.08, "segregation_energy_eV": {"r2SCAN": -0.028, "HSE06": -0.018, "PBEsol": -0.028}, "r2SCAN": {"without_the_guest": {"neighbours_ang": "2 N at 2.145, 1 N at 2.161, 1 N at 2.207", "bader_charge_e": 1.55}, "neighbours_ang": "2 N at 2.221, 1 N at 2.237, 1 N at 2.325", "move_off_the_site_ang": 0.04, "bader_charge_e": 1.13, "gap_on_a_mesh_that_misses_the_band_edges_eV": 1.33}}, {"height_ang": -2.07, "segregation_energy_eV": {"r2SCAN": 0.052, "HSE06": 0.045, "PBEsol": 0.045}, "r2SCAN": {"without_the_guest": {"neighbours_ang": "2 N at 2.141, 2 N at 2.167", "bader_charge_e": 1.56}, "neighbours_ang": "2 N at 2.215, 2 N at 2.253", "move_off_the_site_ang": 0.01, "bader_charge_e": 1.15, "gap_on_a_mesh_that_misses_the_band_edges_eV": 1.33}}, {"height_ang": -4.13, "segregation_energy_eV": {"r2SCAN": 0.0}, "r2SCAN": {"without_the_guest": {"neighbours_ang": "2 N at 2.159, 2 N at 2.167", "bader_charge_e": 1.55}, "neighbours_ang": "2 N at 2.240, 2 N at 2.252", "move_off_the_site_ang": 0.01, "bader_charge_e": 1.13, "gap_on_a_mesh_that_misses_the_band_edges_eV": 1.33}}, {"height_ang": -5.15, "segregation_energy_eV": {"r2SCAN": 0.001}, "r2SCAN": {"without_the_guest": {"neighbours_ang": "3 N at 2.161, 1 N at 2.171", "bader_charge_e": 1.55}, "neighbours_ang": "2 N at 2.240, 1 N at 2.246, 1 N at 2.257", "move_off_the_site_ang": 0.01, "bader_charge_e": 1.13, "gap_on_a_mesh_that_misses_the_band_edges_eV": 1.33}}, {"height_ang": -7.2, "segregation_energy_eV": {"r2SCAN": -0.001}, "r2SCAN": {"without_the_guest": {"neighbours_ang": "3 N at 2.162, 1 N at 2.170", "bader_charge_e": 1.55}, "neighbours_ang": "3 N at 2.243, 1 N at 2.256", "move_off_the_site_ang": 0.01, "bader_charge_e": 1.13, "gap_on_a_mesh_that_misses_the_band_edges_eV": 1.33}}, {"height_ang": -8.22, "role": "the reference", "stands_at_eV": 0.0, "r2SCAN": {"without_the_guest": {"neighbours_ang": "3 N at 2.161, 1 N at 2.171", "bader_charge_e": 1.55}, "neighbours_ang": "3 N at 2.242, 1 N at 2.257", "move_off_the_site_ang": 0.0, "bader_charge_e": 1.13, "gap_on_a_mesh_that_misses_the_band_edges_eV": 1.33}}], "relaxation_volume_at_the_reference_from_the_cell's_pressure_r2SCAN_ang3": 3.8, "clean_fault_r2SCAN": {"energy_mJ_per_m2": 209, "expansion_along_the_normal_ang": 0.058, "volume_for_each_site_ang3": 15.64}, "perfect_crystal_r2SCAN": {"space_group": "P6_3mc (186)", "unstrained_cell_to_which_the_indices_refer": {"a_ang": 3.548, "b_ang": 3.548, "c_ang": 5.722, "alpha": 90.0, "beta": 90.0, "gamma": 120.0}, "bulk_modulus_at_fixed_shape_and_sites_GPa": 140, "unstrained_gap_eV": 0.08}, "structures_r2SCAN": {"about": "The atoms are those nearest the guest, in Å from it, with z along the fault's normal.", "cell_ang": [[10.643, 0.0, 0.0], [0.0, 11.444, 0.0], [0.0, 0.0, 36.984]], "at_a_height_of_-1.08_ang": ["Tl 0.000 0.000 0.000", "N -1.837 0.672 -1.051", "N 1.838 0.671 -1.051", "N 0.002 -0.099 2.235", "N 0.001 -2.325 0.024", "In 0.001 -2.293 2.174", "N 0.001 3.487 -0.008", "In -1.779 2.831 -1.003", "In 1.781 2.830 -1.003", "In -1.779 -0.064 -3.079", "In 1.781 -0.064 -3.079", "In -3.559 -0.038 -0.003", "In 3.560 -0.038 -0.003", "In -1.778 -2.924 -0.994", "In 1.781 -2.924 -0.995", "In -1.784 0.615 3.165", "In 1.787 0.615 3.165"], "at_the_reference": ["Tl 0.000 0.000 0.000", "N 1.836 0.721 1.065", "N -1.836 0.721 1.064", "N -0.001 0.720 -2.126", "N 0.000 -2.257 -0.001", "In 1.786 -2.874 1.031", "In 0.000 -2.872 -2.066", "In -1.786 -2.874 1.031", "In 1.778 2.882 1.027", "In -1.779 2.882 1.027", "In -0.001 2.882 -2.056", "N 0.000 3.556 -0.001", "In 3.558 0.000 -0.002", "In -3.559 0.000 -0.002", "In 1.784 -0.001 -3.089", "In -1.785 -0.001 -3.089", "In 1.780 0.001 3.094", "In -1.781 0.001 3.094"]}, "run_times": ["r²SCAN relaxation of the perfect crystal, in the DFT code (4 atoms): 14 s on 8 vCPUs (AMD EPYC).", "a search of a boundary's structures on the learned potential PET-MAD (48 atoms): 53 s on 16 vCPUs (AMD EPYC).", "r²SCAN relaxation of a fault, with single points of it and of the perfect crystal, in the DFT code (48 atoms): 321 s on 16 vCPUs (AMD EPYC).", "a search of a guest's sites and forms on the learned potential PET-MAD (288 atoms): 113 s on 16 vCPUs (AMD EPYC).", "r²SCAN runs of the wide cell without a guest, in the DFT code, 2 runs (288 atoms): 37 to 540 s each on 16 vCPUs (Intel Xeon).", "r²SCAN relaxation and single point of a guest at one site, in the DFT code, 4 runs (288 atoms): 29 to 36 s each on one H100.", "r²SCAN relaxation and single point of a guest at one site, in the DFT code, 2 runs (288 atoms): 686 to 1,246 s each on 16 vCPUs (AMD EPYC, Intel Xeon).", "HSE06 single points on r²SCAN's structures, in the DFT code (288 atoms): 151 s on one H100.", "PBEsol search for the perfect crystal's volume, in the DFT code (4 atoms): 5 s on 8 vCPUs (AMD EPYC).", "PBEsol single points on r²SCAN's structures, in the DFT code, 3 runs (288 atoms): 16 to 17 s each on one H100."]}